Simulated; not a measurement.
{"what": "One Ar atom of 35 eV hits Si(100)-(2×1), with one F on each dimer atom, along the normal, as an ion from a plasma would", "aimed_at": "a point 0.1 Å from the highest atom, which is F", "series": "Other records change one of the energy, the projectile, the angle, the aim and the surface.", "method": "Born–Oppenheimer dynamics on r²SCAN forces from plane-wave PAW DFT in VASP, at a cutoff of 400 eV, with the PAW files Si_GW, H_GW, F_GW_new and Ar_GW, the Γ point, Gaussian smearing of 0.08 eV and no dipole correction. Our script moved the atoms by velocity Verlet, with a varying time step. The slab was relaxed in r²SCAN, to forces of 0.02 eV/Å, and starts at rest, with no thermal or zero-point motion. The Ar arrives as a neutral atom with 35 eV far from the surface, and stands for an ion that has been neutralised on its way in. The atoms at the slab's back are on weak springs, with friction and a mass of at least 16 daltons, so that they take up the shock as a deep solid would. Atoms over 6.1 Å to the side of the first contact have a weaker friction, which takes up what would have spread sideways, unless the projectile has touched them or they're off their sites. Spin-polarised states are tried as atoms come loose. They're also tried every 70 steps while a bond is broken. If a trial's state is lower, and the atom or group that gains the moment is loose, that gets the difference back as motion, having been pulled back by too high a state. Otherwise the difference is lost. Whatever comes clear of the slab is taken out of the cell, and its energy is corrected for the rest of its way by calculating it and the slab apart. The run ends 60 fs after the last atom had 1 eV or was on its way out, or at a limit of time or steps. It goes on for up to 510 fs after the hardest collision while a halogen, or a projectile heavier than He, is driven in and most of the energy is potential, since it may then rebound. If a bond has changed, an atom other than H is over 2 Å from its place, or the slab has gained or lost an atom, it's then relaxed with its back held, which is a sudden quench.", "surface": "The slab was cut from the bulk crystal, with 7 atomic layers and an H-capped back. The lowest 2 layers and their H are held. For this impact it was repeated sideways, to 2 times the area and thickened by 2.7 Å of its crystal. The cell is Si₁₄₄F₁₆H₃₂, over 236 Å², and 13.2 Å thick. Here only 64 atoms count as its back, and the rest are free.", "known_errors": "This is one trajectory, and no yield or mean. The first collision changes smoothly with the aim and the energy, but what leaves and what damage stays can change wholly with a shift of a few tenths of an Å, as a real surface's vibrations would bring. The surface is undamaged, where one under a plasma is soon disordered. The electrons stay in their ground state, so an ion's neutralisation energy and any heating of the electrons are left out. Along the part of its path that lies no more than 1 Å outside the slab, Lindhard and Scharff's formula puts the projectile's loss to them at 0.3 eV (under 1% of its energy), which is only a rough guide for so slow an atom. The usual cells' sizes and frictions were tested with the learned potential NEP89 and a ZBL repulsion, on 780 impacts of Ar at 25 to 75 eV on 13 surfaces, against cells of about 800 to 1,500 atoms, which for the amorphous ones were wider but no deeper. The projectile's fate was the same in 97%, and the energy that it kept differed by a mean 0.4% of the impact's. Where either cell lost an atom off its top, both lost as many in about 70%. The counts of broken bonds differed by 28% of their mean. This sort of impact hasn't been checked against measurements.", "depths": "Depths count down from the host's top, which is the highest atom of its own elements in the slab at rest, outside any loose molecule, and are negative above that. Bonds are judged by distance.", "first_atoms_near_the_line_of_flight_in_r²SCAN": [{"atom": "F", "depth_Å": -1.52, "off_the_line_by_Å": 0.11, "bonded_to": "1 Si", "its_shortest_bond_Å": 1.61, "Bader_charge_e": -0.84}, {"atom": "Si", "depth_Å": 0.0, "off_the_line_by_Å": 0.6, "bonded_to": "3 Si and 1 F", "its_shortest_bond_Å": 1.61, "Bader_charge_e": 0.89}, {"atom": "Si", "depth_Å": 1.19, "off_the_line_by_Å": 1.83, "bonded_to": "4 Si", "its_shortest_bond_Å": 2.35}, {"atom": "Si", "depth_Å": 4.0, "off_the_line_by_Å": 1.8, "bonded_to": "4 Si", "its_shortest_bond_Å": 2.34}], "outcome_in_r²SCAN": "The Ar is reflected, and keeps 0.39 eV (1.1% of its energy). Nothing else leaves within 536 fs. Once relaxed, atoms of the slab that have moved by over 1 Å: 1 F (it began 1.5 Å above the host's top). The furthest move is 7.47 Å. Bonds between its remaining atoms that are broken: 1 Si–F and 1 Si–Si. New ones: 2 Si–F (1.76 Å).", "the_trajectory_in_r²SCAN": {"fs": 536, "steps": 224, "the_projectile's_greatest_depth_Å": -1.05, "its_closest_approaches_Å": {"F": 1.41, "Si": 2.65}, "falls_to_a_lower_electronic_state": ["0.07 eV at 87 fs", "0.03 eV at 503 fs"], "what_came_clear": [{"what": "Ar", "through": "the top", "clear_after_fs": 476, "kinetic_energy_far_away_eV": 0.39, "degrees_from_the_normal": 29, "turned_by_degrees": 151, "cost_of_the_rest_of_its_way_when_taken_out_eV": 0.01}], "greatest_kinetic_energy_of_one_of_the_slab's_atoms_eV": {"Si": {"in_the_trajectory": 14.11, "from_a_head-on_collision_of_two_free_atoms": 33.94}, "F": {"in_the_trajectory": 16.62, "from_a_head-on_collision_of_two_free_atoms": 30.58}}, "where_the_energy_is_at_the_end_eV": {"the_motion_of_all_that_left": 0.39, "the_motion_of_all_that_stayed": 6.43, "potential_energy": 14.32, "taken_up_by_friction": 13.97, "lost_in_changes_of_electronic_state": 0.1, "lost_by_the_total's_error": -0.23}, "some_steps": {"columns": ["fs", "the projectile's depth, Å", "its kinetic energy, eV", "its nearest atom, Å", "the slab's kinetic energy, eV", "the potential energy, eV"], "rows": [[1.0, -4.74, 35.01, "F 3.22", 0.0, -0.01], [6.0, -4.09, 34.86, "F 2.57", 0.0, 0.14], [11.0, -3.44, 32.82, "F 1.94", 0.06, 2.1], [16.6, -2.8, 19.67, "F 1.45", 3.06, 12.31], [19.4, -2.56, 10.48, "F 1.41", 8.58, 15.97], [32.2, -2.17, 0.75, "F 2.37", 29.94, 4.43], [66.1, -1.72, 0.62, "F 3.20", 19.46, 15.02], [105.0, -1.29, 0.34, "F 2.83", 10.4, 24.01], [188.7, -1.09, 0.22, "F 3.06", 10.1, 22.35], [272.4, -1.55, 0.51, "F 3.11", 9.42, 20.15], [353.4, -2.4, 0.4, "F 2.62", 8.31, 18.34], [437.4, -3.43, 0.42, "F 3.42", 8.36, 15.36], [479.4, null, null, null, 6.61, 15.83], [521.4, null, null, null, 6.47, 14.74]]}}, "the_hardest_collision": {"about": "The step with the greatest force on the projectile, before anything had left. Its potential energy counts from the slab at rest and the projectile far away, and is a single point in each method on r²SCAN's structures. ", "fs": 19.4, "depth_Å": -2.56, "nearest_atom": "F", "distance_Å": 1.41, "r²SCAN_force_eV_per_Å": 40.1, "the_projectile's_kinetic_energy_eV": 10.48, "potential_energy_eV": {"r²SCAN": 15.97, "r²SCAN+rVV10": 15.86, "PBEsol": 15.31, "RPBE": 16.27}, "the_methods'_spread": "0.96 eV, which is 3% of the impact's energy"}, "afterwards": {"about": "The slab was relaxed in r²SCAN to forces of 0.04 eV/Å, which can leave a few tenths of an eV of strain. The lasting energy is that of this slab, and of each atom or group that was taken out, relaxed and at rest, over the untouched slab's and the free projectile's. The other methods' are single points on r²SCAN's structures. One k-point couples the damage to its periodic images, so each method's value includes +0.17 eV, by which a shifted 2×2 mesh changes r²SCAN's on the same structures.", "lasting_energy_eV (negative is downhill)": {"r²SCAN": 3.28, "r²SCAN+rVV10": 3.24, "PBEsol": 2.94, "RPBE": 3.18}, "methods_on_its_sign": "they agree", "starting_places_with_no_like_atom_within_1_Å": "1 F", "the_furthest_moves_of_over_1_Å": ["F from -0.11 -0.02 1.52 to 4.60 -3.52 -3.10"]}, "starting_structure": {"about": "36 atoms at and beneath the first contact, relaxed in r²SCAN. All places are in Cartesian Å, with x and y from the aim, and z from the host's top. The line of flight crosses x = y = 0 at z = 1.50.", "cell": [[10.872, 10.872, 0.0], [-10.872, 10.872, 0.0], [0.0, 0.0, 27.2]], "r²SCAN_gap_on_these_k-points_eV": 1.16, "atoms": ["F -0.11 -0.02 1.52", "F 2.61 2.69 1.52", "F -2.83 -2.74 1.52", "F -2.58 2.45 1.51", "F 2.86 -2.99 1.51", "F 0.14 5.16 1.51", "F -5.30 -0.27 1.51", "F 5.57 -0.27 1.51", "F 0.14 -5.71 1.51", "Si -0.48 0.36 0.00", "Si -2.19 2.07 0.00", "Si 2.23 3.07 0.00", "Si -3.20 -2.36 0.00", "Si 3.24 -3.37 0.00", "Si 0.52 4.78 0.00", "Si -4.91 -0.65 0.00", "Si 5.96 -0.65 0.00", "Si 1.32 1.27 -1.19", "Si -1.39 -1.45 -1.19", "Si -4.11 -4.17 -1.19", "Si -1.28 3.87 -1.20", "Si -4.00 1.15 -1.20", "Si 4.15 -1.57 -1.20", "Si 1.44 -4.28 -1.20", "Si 4.04 3.98 -1.20", "Si 2.74 -0.15 -2.46", "Si 0.02 -2.87 -2.46", "Si 0.02 2.57 -2.67", "Si -2.69 -0.15 -2.67", "Si 1.38 -1.51 -3.85", "Si 4.10 1.21 -3.85", "Si -1.33 -4.23 -3.85", "Si -1.33 1.21 -4.00", "Si 1.38 3.92 -4.00", "Si -4.05 -1.51 -4.00", "Si 0.05 -0.18 -5.28"]}, "run_times": ["r²SCAN relaxation in VASP (192 atoms): 1,748 s on 32 vCPUs (AMD EPYC).", "single points of a free atom or molecule in VASP, in several spin states (r²SCAN) (1 atoms): 32 s on 16 vCPUs (AMD EPYC).", "a leg of a r²SCAN trajectory in VASP, 8 runs (193 atoms): 2,947 to 7,623 s each on 32 vCPUs (AMD EPYC, Intel Xeon).", "single points in VASP (r²SCAN, r²SCAN+rVV10, PBEsol, RPBE), 3 runs (192 to 193 atoms): 603 to 1,096 s each on 32 vCPUs (AMD EPYC, Intel Xeon).", "single points of a free atom or molecule in VASP, in several spin states (r²SCAN, r²SCAN+rVV10, PBEsol, RPBE) (1 atoms): 54 s on 16 vCPUs (AMD EPYC).", "r²SCAN relaxation in VASP, after an impact, 2 runs (192 atoms): 1,540 to 7,485 s each on 32 vCPUs (AMD EPYC).", "single point in VASP (r²SCAN), 2 runs (192 atoms): 496 to 1,005 s each on 32 vCPUs (AMD EPYC).", "r²SCAN single point in VASP, with Bader's charges by critic2 (192 atoms): 302 s on 32 vCPUs (Intel Xeon)."]}